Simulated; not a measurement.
{"material": "Fm-3m BaF₂(110) on F-43m InP(110)", "family": "junctions of semiconductors and insulators", "design": {"substrate": "InP", "film": "BaF2", "fit": 1}, "method": "One abrupt interface between two stoichiometric slabs in vacuum, at 0 K, with the film strained to the substrate. Indices are on the axes of each space group's standard setting. Each crystal was relaxed beforehand in r²SCAN+rVV10 in VASP. The learned potential PET-MAD ranked its faces and endings, and with D3 chose the arrangement, and but for magnetic metals and some other magnets set the film's thinning and inner displacements and each slab's far face, which DFT holds as they are. r²SCAN+rVV10 in our DFT code (PAW, 480 eV, dipole correction) relaxed up to 6 Å on each side of the interface, and the same atoms of each slab alone, for up to three pairs of endings. The values are those of the pair with the highest work of separation less the cost of its two cuts, which is the potential's less what the bare slabs gain in DFT. Band edges are those of the unstrained bulk crystals in HSE06, plus any spin–orbit shift from r²SCAN in VASP, lined up by the atoms' potentials in each slab's middle, and followed to the interface along any field there.", "check_against_measurements": {"summary": "The valence offsets were compared with published measurements on 103 pairs, whatever face was measured, and the conduction offsets on 40, many of them derived from measured gaps. They were 0.91 and 0.93 eV off (root mean square). Half of the valence offsets were within 0.38 eV, but 19 missed by over 1 eV, and the worst by 3.9 eV. Sorted afterwards, those with a face that is said to be made neutral by a partly filled plane, or with a warning of a field, did no better than predicting no change, and those with a gap of over 6 eV were about 1.2 eV off. The work and the dipole are unchecked. About a fifth of the library was added after this comparison: most of its magnets, ordered alloys and semimetals, every crystal of over 24 atoms, and those with Pr, Nd or a noble gas.", "properties": {"valence offset": {"bar": "missed, with a mean error in a change of 0.92 eV, against a bar of 0.35 and 1.76 for predicting no change", "least_change_taken_as_resolved": "0.95 eV"}, "conduction offset": {"bar": "missed, with a mean error in a change of 0.70 eV, against a bar of 0.35 and 1.42 for predicting no change", "least_change_taken_as_resolved": "0.95 eV"}}}, "known_limit": "Our DFT code often warns that a k-mesh, which is shifted off Γ, lacks the crystal's symmetry. For 107 bulk crystals with that warning, the HSE06 gaps were within 0.1 eV of VASP's. Its effect on the slabs is untested.", "warnings": ["Nothing tests how far the two crystals would react in time, or whether this interface could be grown. Other faces, endings or oxygen contents can give very different values."], "substrate": {"formula": "InP", "space_group": "F-43m", "lattice_lengths_A": [5.886, 5.886, 5.886], "face": "(110)", "cells_in_the_ending": 1, "outer_planes_before_relaxing": "InP, InP at 2.1 Å", "on_the_relaxed_bare_face": "each element's outermost atom lies at a depth of 0.0 Å for P and 0.7 Å for In", "hse06_gap_eV": 1.38, "r2scan_rvv10_gap_without_spin_orbit_coupling_eV": 1.06, "spin_orbit_coupling_included": true, "bare_ionisation_energy_eV": 5.62, "bare_electron_affinity_eV": 4.24}, "film": {"formula": "BaF2", "space_group": "Fm-3m", "lattice_lengths_A": [6.155, 6.155, 6.155], "face": "(110)", "cells_in_the_ending": 1, "outer_planes_before_relaxing": "BaF₂, BaF₂ at 2.2 Å", "on_the_relaxed_bare_face": "each element's outermost atom lies at a depth of 0.0 Å for F and 0.1 Å for Ba", "note": "The lattice lengths are the unstrained crystal's, and the bare levels the strained film's.", "hse06_gap_eV": 8.84, "r2scan_rvv10_gap_without_spin_orbit_coupling_eV": 7.31, "spin_orbit_coupling_included": true, "bare_ionisation_energy_eV": 8.23, "bare_electron_affinity_eV": -0.61}, "fit": "1 cell of BaF₂(110) on 1 of InP(110), with [1-10] along [1-10], in 24.5 Å² and 49 atoms; the film is strained by −4.4% and −4.4% in the plane and +4.2% along its normal", "values": {"valence_offset_eV": -5.31, "conduction_offset_eV": 2.14, "work_of_separation_J_per_m2": 0.67, "shortest_distance_across_A": 2.23, "interface_dipole_eV": -2.7, "alignment": "straddling (type I), with the lower conduction edge in InP and the higher valence edge in InP"}, "standard_errors": {}, "definitions": {"valence_offset_eV": "The film's valence edge less the substrate's.", "conduction_offset_eV": "The film's conduction edge less the substrate's.", "work_of_separation_J_per_m2": "The energy to part the interface into two relaxed slabs, with the film still strained.", "shortest_distance_across_A": "The shortest distance between an atom of the substrate and one of the film.", "interface_dipole_eV": "How far joining raises the film's levels against the substrate's, from where a common vacuum level puts them."}, "search": ["the learned potential PET-MAD, with D3's dispersion, relaxed 32 placings, and has a work of separation of 0.76 J/m² for this one", "InP ends, before relaxing and in one cell of its face, in InP, InP at 2.1 Å", "BaF₂ ends, before relaxing and in one cell of its face, in BaF₂, BaF₂ at 2.2 Å"], "other_endings": [], "bonding": "shortest distance across 2.23 Å (F–In, the film's atom first); contacts within 1.17 times their covalent radii and 0.7 Å of both atoms' shortest: F–In 4.1 per nm² at 2.23 Å, Ba–P 4.1 per nm² at 3.22 Å", "structure": {"cell_A": [[4.162, 0.0, 0.0], [0.0, 5.886, 0.0], [0.0, 0.0, 56.0]], "symbols": "In P In P In P In P In P In P In P In P In P In P In P Ba F F Ba F F Ba F F Ba F F Ba F F Ba F F Ba F F Ba F F Ba F F", "substrate_atoms": 22, "positions_from_the_learned_potential_A": [[4.16, 5.47, 7.74], [2.08, 4.23, 7.08], [2.08, 2.93, 9.3], [0.0, 1.47, 9.4], [0.0, 5.87, 11.49], [2.08, 4.38, 11.43], [2.08, 2.94, 13.54], [0.0, 1.47, 13.54], [0.0, 0.0, 15.62], [2.08, 4.41, 15.62], [2.08, 2.94, 17.7], [0.0, 1.47, 17.7], [0.0, 0.0, 19.78], [2.08, 4.41, 19.78], [2.08, 2.94, 21.86], [0.0, 1.47, 21.86], [0.0, 0.0, 23.95], [2.08, 4.41, 23.93], [2.08, 2.96, 26.04], [0.0, 1.48, 26.02], [4.16, 5.64, 27.88], [2.08, 4.29, 28.18], [2.08, 2.09, 48.84], [0.0, 0.63, 48.92], [0.0, 3.55, 48.91], [4.16, 5.04, 46.73], [2.08, 3.49, 46.67], [2.08, 0.7, 46.67], [2.08, 2.09, 44.39], [0.0, 0.55, 44.42], [0.0, 3.63, 44.42], [0.0, 5.04, 42.13], [2.09, 3.51, 42.13], [2.08, 0.68, 42.13], [2.08, 2.09, 39.86], [0.0, 0.56, 39.87], [0.0, 3.62, 39.86], [0.0, 5.04, 37.6], [2.09, 3.51, 37.6], [2.08, 0.68, 37.6], [2.08, 2.09, 35.34], [0.0, 0.57, 35.29], [0.0, 3.63, 35.31], [4.16, 5.02, 33.09], [2.08, 3.5, 33.09], [2.08, 0.69, 32.89], [2.08, 2.19, 30.71], [0.0, 0.82, 29.78], [0.0, 3.57, 31.02]], "relaxed_positions_A": [[4.16, 5.47, 7.74], [2.08, 4.23, 7.08], [2.08, 2.93, 9.3], [0.0, 1.47, 9.4], [0.0, 5.87, 11.49], [2.08, 4.38, 11.43], [2.08, 2.94, 13.54], [0.0, 1.47, 13.54], [0.0, 0.0, 15.62], [2.08, 4.41, 15.62], [2.08, 2.94, 17.7], [0.0, 1.47, 17.7], [0.0, 0.0, 19.78], [2.08, 4.41, 19.78], [2.08, 2.94, 21.86], [0.0, 1.47, 21.86], [0.0, 0.0, 23.94], [2.08, 4.41, 23.95], [2.08, 2.95, 26.05], [0.0, 1.47, 26.04], [4.16, 5.61, 27.88], [2.08, 4.28, 28.21], [2.08, 2.08, 48.76], [0.0, 0.62, 48.84], [0.0, 3.54, 48.83], [4.16, 5.03, 46.65], [2.08, 3.48, 46.59], [2.08, 0.69, 46.59], [2.08, 2.08, 44.31], [0.0, 0.54, 44.34], [0.0, 3.62, 44.34], [0.0, 5.03, 42.05], [2.08, 3.5, 42.05], [2.08, 0.67, 42.05], [2.08, 2.08, 39.78], [0.0, 0.55, 39.79], [0.0, 3.61, 39.78], [0.0, 5.03, 37.52], [2.08, 3.5, 37.52], [2.08, 0.67, 37.52], [2.08, 2.09, 35.23], [0.0, 0.56, 35.24], [0.0, 3.63, 35.24], [4.16, 5.02, 32.98], [2.08, 3.5, 33.04], [2.08, 0.69, 32.86], [2.08, 2.14, 30.62], [0.0, 0.7, 29.88], [0.0, 3.47, 31.02]], "largest_force_eV_per_A": 0.057}, "notes_on_the_results": {"warnings": ["In the slab of BaF₂, the elements' potentials have shifted from the bulk's by amounts that differ by 0.36 eV, and their mean places its edges."]}, "run_times": ["structure search with the learned potential PET-MAD and D3 (49 atoms): 112 s on 16 vCPUs (AMD EPYC).", "r²SCAN+rVV10 potentials and edges of a bulk crystal in our DFT code, 2 runs (2 to 3 atoms): 10 to 13 s each on 16 vCPUs (AMD EPYC, Intel Xeon).", "HSE06 band edges of a bulk crystal in our DFT code, 2 runs (2 to 3 atoms): 6 to 19 s each on 16 vCPUs (AMD EPYC, Intel Xeon).", "r²SCAN+rVV10 relaxation of a slab in our DFT code, 3 runs (22 to 49 atoms): 20 to 116 s each on 16 vCPUs (AMD EPYC).", "r²SCAN+rVV10 single point of a slab in our DFT code, 3 runs (22 to 49 atoms): 12 to 68 s each on 16 vCPUs (AMD EPYC, Intel Xeon)."]}